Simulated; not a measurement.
{"title": "Electromigration barriers: the Rh antisite with a vacancy in Rh2Si", "crystal": {"formula": "Rh2Si", "structure": "space group Pnma", "space group": "Pnma (62)", "r²SCAN conventional cell's edges in Å, and its angles": [5.46, 3.923, 7.362, 90.0, 90.0, 90.0]}, "method": "Plane-wave PAW DFT in our DFT code, in a periodic cell of 96 sites, at the perfect crystal's lattice at 0 K, with no spin–orbit coupling or zero-point energy. The learned potential PET-MAD proposed the starting structures, and gives none of the values. Structures and vibrations are r²SCAN's, without spin, with 0.25 eV of Gaussian smearing and k-points about 0.23 Å⁻¹ apart. Energies are single points on an interpolated mesh that is three times as fine, extrapolated from 0.15 eV of smearing to none, each with a search for lower electronic and magnetic states at 0.40 Å⁻¹. PBEsol and RPBE take those structures, scaled to their own volumes of the crystal. The smooth cutoff's middle is 450 eV in r²SCAN and 360 eV in the others. Each energy is corrected to zero pressure, by r²SCAN's stress and bulk modulus. The vibrations of form 2, form 3, form 4, form 5, form 7 and form 6 were run separately, in 112 minutes on an H100, and aren't among its listed runs.", "lab_check": "This method missed its lab check. The main method differed from the measured values of 12 energies of vacancies' formation and migration by 12% on average; 5 elements' activation energies of self-diffusion by 3% on average; 5 elements' diffusion coefficients at high temperatures by a factor of 6.9 on average (all too low); 7 tracers' activation energies in compounds by 27% on average (5 too high); and 4 tracers' diffusion coefficients in compounds by a factor of 110 on average (all too low). Those are in Al, Co, Cu, Mo, MoSi2, Ni2Si, Ni3Al, NiAl, TiAl and W, and we found no firm value for Ru, Rh or Ir. Only the compounds' tracers were outside our limits. Compounds were taken as exactly stoichiometric, though a slight excess of one element can move their energies by more than these misses.", "our_tests": "In r²SCAN, in five or six crystals of high symmetry, cells of over twice the size moved 24 single defects' formation energies by 2% on average (0.13 eV at most), and 10 vacancies' barriers by 2% (0.08 eV). One of those cells' 9 searches for an interstitial missed its lowest form, by 0.2 eV. Denser k-points moved such energies by under 1% on average, and prefactors by up to threefold. A second search, on another potential, repeated 20 of 20 defects' barriers, and VASP's single points differed on 13 by under 1% on average (0.04 eV at most). A search can still miss a lower form or route. ", "about": "As this defect travels it carries 1 Rh atom with it and 2 Si atoms the other way. A migration barrier is the highest saddle of the lowest route found on which the defect advances without end, over the lowest form that has the same atoms, which needn't lie on that route. How much it carries depends on its number too, so the activation energy adds its formation energy, with atoms taken from or given to the bulk. That is an effective energy at 300 °C, with the chemical potentials that the bulk's single defects set at the exact composition. Rates are from classical harmonic transition-state theory, with the forms in equilibrium with each other, and are poor for barriers under about 0.15 eV. All methods use r²SCAN's vibrations of all the free atoms, in which any mode under 1.0 THz counts as that, but for a saddle's unstable one. Diffusion is that of a walk on the listed hops. A hop with no prefactor of its own takes that of r²SCAN's limiting one, and a form with no vibrations of its own takes the entropy of r²SCAN's lowest. The walk's count of parallel paths can be threefold off. The temperatures stand for a working chip, an accelerated test and the hottest step in making its wiring, at zero pressure. The current's force isn't calculated here. Lengths are in Å, volumes in Å³, charges in e and moments in μB. Bader charges are rough, and are left out where the program found their basins unstable.", "search": {"about": "The potential tried hops of near atoms of either element into an empty site, and of two in a chain where one alone fell back. The defect had to stay within about 5 Å across, with at most three further misplaced atoms or empty sites. It sought no saddle over 7 eV. r²SCAN screened the likely hops by single points, and refined the lowest routes by climbing-image elastic bands.", "on the potential": {"forms": 348, "elastic bands": 555}, "in r²SCAN": {"single points": 55, "relaxations": 11, "elastic bands": 11}}, "effective formation energy of its lowest form, eV": {"r²SCAN": 2.75, "PBEsol": 3.15, "RPBE": 2.59, "spread": "0.55 eV, or 19% of their mean size"}, "binding energy of form 1 against its parts far apart (Si vacancy and Rh on Si's site), in eV, positive if bound": {"r²SCAN": 0.1, "PBEsol": 0.1, "RPBE": 0.09}, "supercell": [[-10.9202, 0.0, 0.0], [-5.4601, -7.8453, -7.3621], [5.4601, -7.8453, 7.3621]], "perfect crystal, in r²SCAN": {"Si": {"mean Bader charge": 1.01, "mean Bader volume": 9.3}, "Rh": {"mean Bader charge": -0.51, "mean Bader volume": 15.1}}, "forms, with energies over each method's lowest": [{"form": 1, "energy, eV": {"r²SCAN": 0.0, "PBEsol": 0.0, "RPBE": 0.0}, "in r²SCAN": {"parts": [{"part": "Si vacancy", "neighbours": {"Rh": "1 at 2.26, 4 at 2.40, 1 at 2.51, 1 at 2.52, 2 at 2.78"}, "neighbours in the perfect cell": {"Rh": "1 at 2.39, 1 at 2.41, 2 at 2.44, 3 at 2.48, 2 at 2.80"}, "neighbours' mean Bader charges": {"Rh": -0.39}}, {"part": "Rh on Si's site", "neighbours": {"Rh": "1 at 2.47, 5 at 2.53 to 2.56, 1 at 2.59, 1 at 2.76, 1 at 2.81, 1 at 2.83"}, "Bader charge": -0.01, "Bader volume": 13.5}], "the parts' distances from each other, from an antisite's lattice site": [3.92], "structure": {"elements, in order": "Si30Rh65", "positions": [[-4.1723, -8.807, 4.4843], [-3.8995, -10.7769, 0.8204], [-6.9565, -0.9797, -0.737], [-4.1547, -4.9359, 4.4543], [-3.8523, -6.8848, 0.8449], [-6.9474, -12.7348, -0.7595], [-6.6545, -10.7861, -4.4451], [-9.7138, -8.8231, -2.9217], [-3.9227, -2.9551, 0.7859], [-6.9434, -8.8204, -0.7673], [-6.7133, -6.8993, -4.4661], [-9.7003, -4.8998, -2.8833], [-3.9172, -14.6875, 0.7888], [-6.9503, -4.9217, -0.7489], [-6.7576, -10.7669, 2.8798], [1.0202, -8.8133, 4.368], [-9.4525, -10.7766, 0.7684], [-1.5425, -0.9836, -0.8272], [-6.754, -6.8773, 2.8757], [1.1053, -4.9082, 4.4104], [-9.5085, -6.846, 0.785], [-1.525, -12.7753, -0.8333], [-12.154, -10.8106, -4.4605], [-4.2151, -8.8248, -2.8897], [-9.4574, -2.948, 0.79], [-1.5292, -8.8173, -0.7967], [-12.1111, -6.8532, -4.4519], [-4.3059, -4.9144, -2.9252], [-9.4297, -14.7172, 0.773], [-1.5485, -4.8784, -0.7901], [-5.3099, -8.8234, 2.3094], [-5.5991, -2.974, -2.1012], [-2.5251, -8.8748, 1.4841], [-8.3263, -2.9137, -1.4194], [-3.5796, -10.7887, 3.246], [-1.7774, -8.7826, 4.2484], [-0.8909, -10.8083, 0.3792], [-10.0778, -0.9746, -0.5258], [-5.3042, -4.9269, 2.2904], [-0.1432, -6.8496, 5.1793], [-2.5753, -4.8855, 1.4893], [-2.8433, -6.8607, 5.9255], [-3.4559, -6.8786, 3.2009], [-1.7735, -4.9309, 4.202], [-0.9604, -6.8439, 0.5076], [-10.0629, -12.7666, -0.5495], [-10.7712, -8.8339, -5.1265], [-5.5801, -10.75, -2.2161], [-8.0556, -8.8142, -5.9077], [-8.3079, -10.8184, -1.4394], [-9.0221, -10.7967, -4.1947], [-7.3368, -8.8274, -3.1418], [-0.9076, -2.9188, 0.4988], [-10.0633, -8.8323, -0.5576], [-5.3203, -12.7241, 2.2618], [-5.5862, -6.886, -2.2345], [-2.5576, -12.7254, 1.4458], [-8.3224, -6.8564, -1.3921], [-9.0711, -6.8527, -4.1776], [-7.31, -4.9237, -3.1161], [-0.9035, -14.7279, 0.4713], [-10.0886, -4.8807, -0.5257], [0.1358, -8.6713, 2.1133], [-11.0871, -2.9132, -2.2812], [-8.0514, -8.8096, 1.4239], [-2.8967, -2.9518, -1.4556], [1.7316, -10.7906, 3.1556], [-7.451, -8.8317, 4.1731], [-6.2888, -10.7661, 0.5308], [-4.5656, -0.9761, -0.5128], [0.1195, -4.8746, 2.1777], [-5.6002, -6.8779, 5.0295], [-8.0493, -4.9261, 1.4269], [2.577, -6.8624, 5.8972], [1.7964, -6.8381, 3.161], [-7.3915, -4.9123, 4.1742], [-6.2607, -6.878, 0.5404], [-4.5662, -12.7253, -0.5102], [-5.3283, -8.8234, -5.1197], [-11.0383, -10.8232, -2.2848], [-13.5108, -8.8367, -5.937], [-2.8897, -10.7755, -1.4851], [-3.6116, -10.7852, -4.2111], [-12.761, -8.8384, -3.18], [-6.2937, -2.9623, 0.5422], [-4.5488, -8.8173, -0.4759], [0.1647, -12.9241, 2.1828], [-11.0768, -6.8432, -2.2239], [-8.0489, -12.726, 1.4244], [-2.8746, -6.8702, -1.4705], [-3.5533, -6.8962, -4.2061], [-12.8319, -4.8801, -3.178], [-6.2939, -14.697, 0.5283], [-4.5525, -4.9444, -0.4834], [-1.0629, -10.7763, 2.8431]]}}}, {"form": 2, "energy, eV": {"r²SCAN": 0.04, "PBEsol": 0.06, "RPBE": 0.03}, "in r²SCAN": {"parts": ["Si vacancy", "Rh on Si's site"], "the parts' distances from each other, from an antisite's lattice site": [3.45], "its vibrations' entropy over form 1's, with thermal expansion, in k": -0.4, "its share of these defects at 300 °C": 0.05}}, {"form": 3, "energy, eV": {"r²SCAN": 0.06, "PBEsol": 0.07, "RPBE": 0.05}, "in r²SCAN": {"parts": ["Si vacancy", "Rh on Si's site"], "the parts' distances from each other, from an antisite's lattice site": [4.18], "its vibrations' entropy over form 1's, with thermal expansion, in k": 0.5, "its share of these defects at 300 °C": 0.21}}, {"form": 4, "energy, eV": {"r²SCAN": 0.06, "PBEsol": 0.07, "RPBE": 0.05}, "in r²SCAN": {"parts": ["Si vacancy", "Rh on Si's site"], "the parts' distances from each other, from an antisite's lattice site": [5.23], "its vibrations' entropy over form 1's, with thermal expansion, in k": 0.1, "its share of these defects at 300 °C": 0.12}}, {"form": 5, "energy, eV": {"r²SCAN": 0.09, "PBEsol": 0.09, "RPBE": 0.07}, "in r²SCAN": {"parts": ["Si vacancy", "Rh on Si's site"], "the parts' distances from each other, from an antisite's lattice site": [3.5], "its vibrations' entropy over form 1's, with thermal expansion, in k": 0.1, "its share of these defects at 300 °C": 0.08}}, {"form": 6, "energy, eV": {"r²SCAN": 0.11, "PBEsol": 0.11, "RPBE": 0.1}, "in r²SCAN": {"parts": ["Si vacancy", "Rh on Si's site"], "the parts' distances from each other, from an antisite's lattice site": [4.18], "its vibrations' entropy over form 1's, with thermal expansion, in k": 0.5, "its share of these defects at 300 °C": 0.07}}, {"form": 7, "energy, eV": {"r²SCAN": 0.12, "PBEsol": 0.1, "RPBE": 0.1}, "in r²SCAN": {"parts": ["Si vacancy", "Rh on Si's site"], "the parts' distances from each other, from an antisite's lattice site": [3.93], "its vibrations' entropy over form 1's, with thermal expansion, in k": 0.3, "its share of these defects at 300 °C": 0.05}}, {"form": 8, "energy, eV": {"r²SCAN": 0.12, "PBEsol": 0.11, "RPBE": 0.11}, "in r²SCAN": {"parts": ["Si vacancy", "Rh on Si's site"], "the parts' distances from each other, from an antisite's lattice site": [5.23]}}, {"form": 9, "energy, eV": {"r²SCAN": 1.04, "PBEsol": 1.06, "RPBE": 0.99}, "in r²SCAN": {"parts": [{"part": "Rh vacancy", "site's multiplicity and symmetry": "4, .m."}, "Rh on Si's site", "Rh on Si's site"], "the parts' distances from each other, from an antisite's lattice site": [2.48, 2.8, 5.23]}}, {"form": 10, "energy, eV": {"r²SCAN": 1.23, "PBEsol": 1.15, "RPBE": 1.13}, "in r²SCAN": {"parts": [{"part": "Rh vacancy", "site's multiplicity and symmetry": "4, .m."}, "Rh on Si's site", "Rh on Si's site"], "the parts' distances from each other, from an antisite's lattice site": [2.44, 2.44, 3.92]}}, {"form": 11, "energy, eV": {"r²SCAN": 1.41, "PBEsol": 1.35, "RPBE": 1.3}, "in r²SCAN": {"parts": [{"part": "Rh vacancy", "site's multiplicity and symmetry": "4, .m."}, "Rh on Si's site", "Rh on Si's site"], "the parts' distances from each other, from an antisite's lattice site": [3.1, 2.44, 3.5], "other atoms far off any site, with that distance": [["Rh", 0.88]]}}], "hops, with energies likewise": [{"hop": 1, "from form": 7, "to form": 7, "moves": ["Rh goes 2.43 Å, from Si's site to Rh's site", "Rh goes 2.34 Å, from Rh's site to Si's site"], "saddle, eV": {"r²SCAN": 1.08, "PBEsol": 1.06, "RPBE": 0.99}}, {"hop": 2, "from form": 1, "to form": 10, "moves": ["Rh goes 2.19 Å, from Rh's site to Si's site"], "saddle, eV": {"r²SCAN": 1.32, "PBEsol": 1.24, "RPBE": 1.21}}, {"hop": 3, "from form": 4, "to form": 9, "moves": ["Rh goes 2.17 Å, from Rh's site to Si's site"], "saddle, eV": {"r²SCAN": 1.39, "PBEsol": 1.42, "RPBE": 1.29}}, {"hop": 4, "from form": 11, "to form": 5, "moves": ["Rh goes 2.12 Å along about ⟨100⟩, from off the sites to Rh's site"], "saddle, eV": {"r²SCAN": 1.71, "PBEsol": 1.69, "RPBE": 1.54}}, {"hop": 5, "from form": 5, "to form": 11, "moves": ["Rh goes 2.14 Å, from Rh's site to Si's site"], "saddle, eV": {"r²SCAN": 1.71, "PBEsol": 1.61, "RPBE": 1.55}}, {"hop": 6, "from form": 9, "to form": 8, "moves": ["Rh goes 2.65 Å, from Si's site to Rh's site"], "saddle, eV": {"r²SCAN": 2.45, "PBEsol": 2.51, "RPBE": 2.28}}, {"hop": 7, "from form": 1, "to form": 5, "moves": ["Si goes 3.24 Å, from Si's site to Si's site"], "saddle, eV": {"r²SCAN": 2.48, "PBEsol": 2.57, "RPBE": 2.29}, "r²SCAN Vineyard prefactor from form 1, THz": 3.7}, {"hop": 8, "from form": 6, "to form": 7, "moves": ["Si goes 3.27 Å along about ⟨201⟩, from Si's site to Si's site"], "saddle, eV": {"r²SCAN": 2.57, "PBEsol": 2.72, "RPBE": 2.38}, "r²SCAN Vineyard prefactor from form 1, THz": 6.1}, {"hop": 9, "from form": 1, "to form": 4, "moves": ["Si goes 3.24 Å along about ⟨201⟩, from Si's site to Si's site"], "saddle, eV": {"r²SCAN": 2.6, "PBEsol": 2.74, "RPBE": 2.4}}, {"hop": 10, "from form": 5, "to form": 6, "moves": ["Si goes 3.26 Å, from Si's site to Si's site"], "saddle, eV": {"r²SCAN": 2.58, "PBEsol": 2.71, "RPBE": 2.38}, "r²SCAN Vineyard prefactor from form 1, THz": 10.0}, {"hop": 11, "from form": 8, "to form": 1, "moves": ["Si goes 3.29 Å along about ⟨20-1⟩, from Si's site to Si's site"], "saddle, eV": {"r²SCAN": 2.86, "PBEsol": 3.01, "RPBE": 2.64}, "r²SCAN Vineyard prefactor from form 1, THz": 6.6}], "directions": {"along a": {"the hops in one period of r²SCAN's route, each in some orientation and sense": [10, 8, 1, 8, 10, 5, 4], "limiting hop": {"r²SCAN": 10, "PBEsol": 8, "RPBE": 8}, "migration barrier, eV": {"r²SCAN": 2.58, "PBEsol": 2.72, "RPBE": 2.38, "spread": "0.34 eV, or 13% of their mean size"}, "form 1 isn't on this route, whose barrier from its own lowest form is, in eV": {"r²SCAN": 2.5, "PBEsol": 2.63, "RPBE": 2.31}, "activation energy, with its formation, eV": {"r²SCAN": 5.33, "PBEsol": 5.87, "RPBE": 4.97, "spread": "0.90 eV, or 17% of their mean size"}, "r²SCAN migration volume": 7.4, "rates": {"r²SCAN unstable mode, i THz": 5.4, "r²SCAN Vineyard prefactor from form 1, in the fixed cell, THz": 10.0, "prefactor with thermal expansion, as used, THz": 470.0, "prefactor in a method with another limiting hop or lowest form, from r²SCAN's vibrations of those, with thermal expansion, as used, THz": {"PBEsol": 280.0, "RPBE": 280.0}, "log10 of the passages over one such saddle each way, per second, over the number of defects in the lowest form": {"100 °C": {"r²SCAN": -20.2, "PBEsol": -22.3, "RPBE": -17.7, "spread": 4.6}, "300 °C": {"r²SCAN": -8.0, "PBEsol": -9.5, "RPBE": -6.5, "spread": 3.0}, "400 °C": {"r²SCAN": -4.7, "PBEsol": -5.9, "RPBE": -3.4, "spread": 2.5}}}, "log10 of the defect's own diffusion coefficient at 300 °C, in cm²/s": {"r²SCAN": -23.9, "PBEsol": -25.2, "RPBE": -22.2}, "limiting saddle, in r²SCAN": {"moving atoms": [{"element": "Si", "off the straight line": 0.26, "neighbours": {"Rh": "2 at 2.20, 1 at 2.21, 1 at 2.25"}, "Bader charge": 1.61, "Bader volume": 9.4}], "structure": {"elements, in order": "Si30Rh65", "positions": [[-4.3899, -8.8148, 4.5047], [-3.9095, -10.786, 0.779], [-5.7463, -1.062, -2.0531], [-1.3124, -6.7666, 2.854], [-4.3154, -4.8912, 4.4739], [-3.9341, -6.9268, 0.7719], [-6.9583, -12.7759, -0.7835], [-6.688, -10.7812, -4.4684], [-9.6786, -8.8126, -2.8696], [-3.9518, -2.9779, 0.8035], [-6.9933, -8.8424, -0.7259], [-6.6833, -6.9115, -4.4465], [-9.7004, -4.8912, -2.888], [-3.9297, -14.6513, 0.814], [-6.9727, -4.9063, -0.7388], [-6.7625, -10.789, 2.8908], [-9.47, -10.7861, 0.8437], [-1.6522, -1.0102, -0.7527], [-6.6473, -6.8791, 2.9328], [1.3368, -4.8603, 4.4503], [-9.4008, -6.8474, 0.7982], [-1.5372, -12.7537, -0.7728], [-12.1037, -10.7537, -4.4827], [-4.2294, -8.8388, -2.8928], [-9.3476, -2.9149, 0.7304], [-1.476, -8.8097, -0.8305], [-12.101, -6.8737, -4.5152], [-4.1713, -4.9899, -2.9575], [-9.3729, -14.7362, 0.7343], [-1.5055, -4.901, -0.7842], [-5.3554, -8.8509, 2.2666], [-5.5782, -3.27, -2.0896], [-2.5933, -8.8379, 1.3993], [-8.3287, -2.9277, -1.4759], [-3.6032, -10.7729, 3.193], [-2.0849, -8.7099, 4.0554], [-0.9039, -10.7763, 0.4124], [-10.0979, -0.9848, -0.5036], [-5.341, -4.8318, 2.1829], [-0.1754, -6.6743, 5.0506], [-2.5707, -4.8982, 1.4633], [-2.9068, -6.8464, 5.8948], [-3.7229, -6.8042, 3.1441], [-1.9641, -4.8584, 4.2018], [-0.8737, -6.8421, 0.4892], [-10.0796, -12.7419, -0.5003], [-10.7608, -8.8176, -5.1429], [-5.5931, -10.8267, -2.2606], [-7.9631, -8.844, -5.7911], [-8.327, -10.7866, -1.3811], [-9.0737, -10.7704, -4.1834], [-7.3056, -8.842, -3.1078], [-0.8451, -2.9421, 0.5204], [-10.0387, -8.8118, -0.476], [-5.305, -12.775, 2.2212], [-5.5761, -6.8558, -2.2421], [-2.5621, -12.7173, 1.461], [-8.3121, -6.8615, -1.4156], [-9.0501, -6.8682, -4.178], [-7.3398, -4.9309, -3.1487], [-0.8964, -14.7399, 0.5077], [-10.0415, -4.8909, -0.5101], [0.1722, -8.6073, 2.254], [-11.0756, -2.9656, -2.252], [-8.0539, -8.8591, 1.495], [-2.865, -3.0281, -1.4529], [1.749, -10.7538, 3.2213], [-7.3877, -8.8461, 4.2191], [-6.3004, -10.8094, 0.5334], [-4.3635, -0.9655, -0.3476], [0.1433, -4.8922, 2.2844], [-5.6317, -6.8576, 5.1644], [-8.0483, -4.9001, 1.4455], [2.5999, -6.8077, 5.8757], [1.9212, -6.8666, 3.186], [-7.2442, -4.8752, 4.1774], [-6.3311, -6.8843, 0.5488], [-4.5657, -12.7333, -0.5143], [-5.2897, -8.8346, -5.1131], [-11.0387, -10.7467, -2.2293], [-13.4841, -8.826, -5.9562], [-2.8899, -10.7735, -1.4956], [-3.5564, -10.7693, -4.2273], [-12.7635, -8.8208, -3.201], [-6.3358, -2.8699, 0.4774], [-4.6192, -8.8469, -0.5275], [0.1666, -12.9133, 2.2044], [-11.0501, -6.8705, -2.245], [-8.0438, -12.7409, 1.4341], [-2.8562, -6.8925, -1.4603], [-3.5407, -6.9202, -4.2255], [-12.7574, -4.9216, -3.1979], [-6.3187, -14.7611, 0.4544], [-4.5322, -4.9892, -0.4467], [-1.0289, -10.7363, 2.8971]]}}}, "along b": {"the hops in one period of r²SCAN's route, each in some orientation and sense": [7, 5, 4, 7, 2, 2, 7, 5, 4, 7, 2, 2], "limiting hop": {"r²SCAN": 7, "PBEsol": 7, "RPBE": 7}, "migration barrier, eV": {"r²SCAN": 2.48, "PBEsol": 2.57, "RPBE": 2.29, "spread": "0.28 eV, or 12% of their mean size"}, "activation energy, with its formation, eV": {"r²SCAN": 5.23, "PBEsol": 5.72, "RPBE": 4.88, "spread": "0.84 eV, or 16% of their mean size"}, "r²SCAN migration volume": 7.1, "rates": {"r²SCAN unstable mode, i THz": 5.4, "r²SCAN Vineyard prefactor from form 1, in the fixed cell, THz": 3.7, "prefactor with thermal expansion, as used, THz": 140.0, "log10 of the passages over one such saddle each way, per second, over the number of defects in the lowest form": {"100 °C": {"r²SCAN": -19.4, "PBEsol": -20.6, "RPBE": -16.8, "spread": 3.8}, "300 °C": {"r²SCAN": -7.7, "PBEsol": -8.5, "RPBE": -6.0, "spread": 2.5}, "400 °C": {"r²SCAN": -4.4, "PBEsol": -5.1, "RPBE": -3.0, "spread": 2.1}}}, "log10 of the defect's own diffusion coefficient at 300 °C, in cm²/s": {"r²SCAN": -24.1, "PBEsol": -24.9, "RPBE": -22.5}, "limiting saddle, in r²SCAN": {"moving atoms": [{"element": "Si", "off the straight line": 0.44, "neighbours": {"Rh": "1 at 2.14, 1 at 2.20, 1 at 2.22, 1 at 2.47, 1 at 2.66"}, "Bader charge": 1.63, "Bader volume": 9.5}], "structure": {"elements, in order": "Si30Rh65", "positions": [[-4.6357, -8.8134, 4.4059], [-3.8627, -10.7434, 0.8454], [-6.9145, -0.9874, -0.6123], [-4.1213, -4.941, 4.4723], [-3.8288, -6.8957, 0.854], [-6.8929, -12.7327, -0.7481], [-6.6387, -10.7929, -4.4331], [-9.6985, -8.8231, -3.0475], [-3.8792, -2.9596, 0.7797], [-6.8942, -8.8175, -0.8113], [-6.6655, -6.8704, -4.4567], [-9.6272, -4.8942, -2.8487], [-3.8955, -14.6672, 0.7867], [-6.8653, -4.9179, -0.7568], [-6.7453, -10.7825, 2.8687], [-0.4072, -8.0946, 3.5947], [-9.3852, -10.8027, 0.7218], [-1.5656, -0.9722, -0.8219], [-6.7809, -6.8686, 2.8462], [1.1066, -4.9376, 4.4098], [-9.4397, -6.856, 0.7361], [-1.5745, -12.7685, -0.8169], [-12.1595, -10.8276, -4.4441], [-4.2141, -8.8248, -2.9241], [-9.5001, -2.9663, 0.816], [-1.4906, -8.8162, -0.8156], [-12.1459, -6.8343, -4.4216], [-4.359, -4.8221, -2.9623], [-9.4596, -14.7054, 0.7826], [-1.6096, -4.8863, -0.7867], [-5.29, -8.8244, 2.1721], [-5.5986, -2.9366, -2.0325], [-2.4806, -8.8556, 1.491], [-8.3498, -3.1022, -1.3027], [-3.6104, -10.7613, 3.2742], [-2.2344, -8.8726, 4.5808], [-0.8866, -10.7907, 0.398], [-10.0515, -0.9888, -0.5471], [-5.3007, -4.954, 2.3144], [-0.1249, -6.8075, 5.3556], [-2.568, -4.9264, 1.5072], [-2.8764, -6.7411, 6.0028], [-3.4992, -6.9201, 3.2402], [-1.7465, -4.9602, 4.194], [-0.928, -6.8492, 0.4665], [-10.1076, -12.73, -0.5235], [-10.7683, -8.8256, -5.1524], [-5.5587, -10.7686, -2.2212], [-8.0488, -8.8038, -5.8926], [-8.2824, -10.861, -1.4739], [-9.0017, -10.8193, -4.2075], [-7.3126, -8.8214, -3.1532], [-0.9445, -2.9271, 0.4961], [-9.9928, -8.8398, -0.7563], [-5.3281, -12.7119, 2.306], [-5.5585, -6.8658, -2.2373], [-2.5518, -12.6905, 1.4866], [-8.29, -6.81, -1.4299], [-9.0296, -6.8247, -4.1937], [-7.2396, -4.8805, -3.1404], [-0.9143, -14.7078, 0.4891], [-10.1526, -4.9307, -0.4983], [0.339, -8.8381, 1.7275], [-11.1063, -3.0122, -2.2357], [-7.9692, -8.8003, 1.3726], [-2.9072, -2.9008, -1.4935], [1.7716, -10.6911, 3.1579], [-7.2844, -8.8254, 4.1372], [-6.2695, -10.7749, 0.5084], [-4.531, -0.9771, -0.4878], [0.1214, -4.8593, 2.1706], [-5.6252, -6.7837, 5.0874], [-8.0534, -4.9559, 1.4241], [2.5712, -6.8848, 5.883], [1.7283, -6.9209, 3.1622], [-7.4348, -4.9425, 4.1652], [-6.2282, -6.8596, 0.507], [-4.5021, -12.6904, -0.4609], [-5.3284, -8.8288, -5.1452], [-11.0452, -10.8533, -2.3158], [-13.5193, -8.8344, -5.9044], [-2.8582, -10.7726, -1.4909], [-3.6075, -10.7932, -4.209], [-12.7551, -8.8316, -3.1942], [-6.267, -2.9782, 0.591], [-4.5155, -8.823, -0.5082], [0.1457, -12.8173, 2.1732], [-11.0634, -6.8174, -2.2717], [-8.0514, -12.7071, 1.4428], [-2.8581, -6.8885, -1.4858], [-3.5988, -6.8625, -4.215], [-12.8954, -4.8662, -3.1719], [-6.2915, -14.6796, 0.5947], [-4.4841, -4.9325, -0.4874], [-1.0401, -10.5952, 2.9656]]}}}, "along c": {"the hops in one period of r²SCAN's route, each in some orientation and sense": [11, 7, 5, 4, 7, 11, 6, 3, 9, 7, 5, 4, 7, 9, 3, 6], "limiting hop": {"r²SCAN": 11, "PBEsol": 11, "RPBE": 11}, "migration barrier, eV": {"r²SCAN": 2.86, "PBEsol": 3.01, "RPBE": 2.64, "spread": "0.37 eV, or 13% of their mean size"}, "activation energy, with its formation, eV": {"r²SCAN": 5.61, "PBEsol": 6.16, "RPBE": 5.24, "spread": "0.92 eV, or 16% of their mean size"}, "r²SCAN migration volume": 8.1, "rates": {"r²SCAN unstable mode, i THz": 5.7, "r²SCAN Vineyard prefactor from form 1, in the fixed cell, THz": 6.6, "prefactor with thermal expansion, as used, THz": 430.0, "log10 of the passages over one such saddle each way, per second, over the number of defects in the lowest form": {"100 °C": {"r²SCAN": -23.9, "PBEsol": -26.1, "RPBE": -21.0, "spread": 5.1}, "300 °C": {"r²SCAN": -10.5, "PBEsol": -11.9, "RPBE": -8.6, "spread": 3.3}, "400 °C": {"r²SCAN": -6.7, "PBEsol": -7.9, "RPBE": -5.1, "spread": 2.8}}}, "log10 of the defect's own diffusion coefficient at 300 °C, in cm²/s": {"r²SCAN": -25.8, "PBEsol": -27.1, "RPBE": -23.9}, "limiting saddle, in r²SCAN": {"moving atoms": [{"element": "Si", "off the straight line": 0.29, "neighbours": {"Rh": "2 at 2.17, 1 at 2.23, 1 at 2.24"}, "Bader charge": 1.68, "Bader volume": 9.1}], "structure": {"elements, in order": "Si30Rh65", "positions": [[-4.1864, -8.8282, 4.4767], [-3.9554, -10.8034, 0.8328], [-6.9466, -0.9782, -0.7719], [-4.2328, -4.9668, 4.4212], [-3.8111, -6.9212, 0.7674], [-6.9662, -12.7392, -0.8109], [-6.881, -10.6943, -4.4584], [-9.7863, -8.7724, -2.9278], [-3.9162, -2.9682, 0.7465], [-7.0293, -8.8211, -0.751], [-6.7003, -6.9149, -4.4806], [-9.6763, -4.9069, -2.7747], [-3.948, -14.6723, 0.8061], [-7.014, -4.9522, -0.6983], [-6.765, -10.7621, 2.8641], [1.066, -8.8244, 4.3959], [-9.3833, -10.7786, 0.7395], [-1.5388, -0.989, -0.8114], [-6.6848, -6.8964, 2.8424], [1.3149, -4.843, 4.5556], [-10.8398, -6.5667, 1.9891], [-1.4959, -12.7856, -0.7836], [-11.9664, -10.8036, -4.4448], [-4.18, -8.83, -2.883], [-9.4242, -2.9475, 0.8086], [-1.4811, -8.9349, -0.8576], [-12.1281, -6.824, -4.4854], [-4.3437, -4.9333, -2.9361], [-9.4119, -14.7332, 0.7365], [-1.5394, -4.8628, -0.8284], [-5.3028, -8.8589, 2.2758], [-5.6045, -2.9627, -2.0968], [-2.572, -8.9754, 1.4656], [-8.3417, -2.9699, -1.3915], [-3.6028, -10.8142, 3.2744], [-1.8067, -8.7916, 4.2371], [-0.8282, -10.8225, 0.4319], [-10.0699, -1.007, -0.5284], [-5.2898, -4.9718, 2.2082], [-0.1542, -6.8303, 5.1495], [-2.5551, -4.8678, 1.4761], [-2.8532, -6.8788, 5.8952], [-3.4871, -6.9086, 3.1462], [-1.8804, -4.9453, 4.1784], [-1.1713, -6.95, 0.2615], [-10.0431, -12.7807, -0.5664], [-10.7773, -8.7714, -5.1726], [-5.5821, -10.7696, -2.3192], [-8.0644, -8.82, -5.9037], [-8.3126, -10.8184, -1.4643], [-9.1803, -10.7847, -4.2001], [-7.4163, -8.8087, -3.1383], [-0.9182, -2.9046, 0.4844], [-10.0035, -8.7852, -0.541], [-5.3262, -12.7172, 2.2824], [-5.6362, -6.9161, -2.2557], [-2.5514, -12.7312, 1.4453], [-8.3495, -6.8428, -1.4028], [-9.0626, -6.823, -4.1767], [-7.3021, -4.9424, -3.0969], [-0.8763, -14.7542, 0.4886], [-10.1054, -4.9642, -0.3818], [0.1944, -8.7907, 2.0893], [-11.0978, -2.971, -2.2495], [-8.0301, -8.8368, 1.4762], [-2.9016, -2.9539, -1.4597], [1.734, -10.8021, 3.1627], [-7.4135, -8.8435, 4.191], [-6.3261, -10.7824, 0.5004], [-4.563, -0.9587, -0.5208], [0.2074, -4.4524, 2.4249], [-5.5795, -6.919, 5.0495], [-8.0202, -4.9236, 1.4741], [2.5996, -6.8405, 5.9326], [1.9012, -6.8057, 3.2786], [-7.2372, -4.9018, 4.1984], [-6.2858, -6.909, 0.509], [-4.5989, -12.7265, -0.4831], [-5.3176, -8.8836, -5.0798], [-11.0302, -10.7666, -2.1934], [-13.4979, -8.8106, -5.9686], [-2.879, -10.8088, -1.4571], [-3.3641, -10.707, -4.1855], [-12.6962, -8.79, -3.1913], [-6.2905, -2.9568, 0.5321], [-4.5921, -8.8485, -0.5108], [0.1644, -12.9136, 2.1675], [-11.0727, -6.7951, -2.2353], [-8.0544, -12.7357, 1.4156], [-2.9921, -6.8776, -1.6065], [-3.5719, -6.9047, -4.25], [-12.8656, -4.8836, -3.1991], [-6.3161, -14.6802, 0.4975], [-4.578, -4.965, -0.5061], [-1.1037, -10.806, 2.8888]]}}}}, "for reference, copper's vacancy, calculated alike": {"migration barrier, eV": {"r²SCAN": 0.81, "PBEsol": 0.82, "RPBE": 0.69}, "activation energy, with its formation, eV": {"r²SCAN": 1.96, "PBEsol": 2.07, "RPBE": 1.68}}, "doubts": ["Some of these results are doubtful; see the notes after them."], "notes_on_the_results": {"doubts": ["The potential's search left paths untried or unsettled that might be lower."]}, "run_times": ["r²SCAN relaxation of the crystal, and its stresses in each functional, in our DFT code (12 atoms): 176 s on 16 vCPUs (AMD EPYC).", "r²SCAN relaxation in our DFT code (96 atoms): 24 s on 16 vCPUs (AMD EPYC).", "r²SCAN single point, with a search for lower electronic states, in our DFT code (96 atoms): 372 s on 16 vCPUs (AMD EPYC).", "PBEsol single point, with a search for lower electronic states, in our DFT code (96 atoms): 232 s on 16 vCPUs (AMD EPYC).", "RPBE single point, with a search for lower electronic states, in our DFT code (96 atoms): 174 s on 16 vCPUs (AMD EPYC).", "r²SCAN vibrations in our DFT code, 7 runs (95 to 96 atoms): 31 to 1,111 s each on one H200.", "search for forms and paths on a learned potential (95 atoms): 4,982 s on 16 vCPUs (AMD EPYC).", "r²SCAN single points on proposed structures in our DFT code, 10 runs (95 atoms): 12 to 26 s each on one H200.", "r²SCAN relaxation in our DFT code, 11 runs (95 atoms): 9 to 15 s each on one H200.", "r²SCAN climbing-image elastic band in our DFT code, 11 runs (95 atoms): 32 to 51 s each on one H200.", "r²SCAN single point, with a search for lower electronic states, in our DFT code, 22 runs (95 atoms): 18 to 37 s each on one H200.", "PBEsol single point, with a search for lower electronic states, in our DFT code, 22 runs (95 atoms): 13 to 22 s each on one H200.", "RPBE single point, with a search for lower electronic states, in our DFT code, 22 runs (95 atoms): 13 to 25 s each on one H200."]}